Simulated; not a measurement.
{"material": "R-3c TeO₃(10-11) on Pnma SrCaSi(100)", "family": "junctions of semiconductors and insulators", "design": {"substrate": "SrCaSi", "film": "TeO3", "fit": 1}, "method": "One abrupt interface between two stoichiometric slabs in vacuum, at 0 K, with the film strained to the substrate. Indices are on the axes of each space group's standard setting. Each crystal was relaxed beforehand in r²SCAN+rVV10 in VASP. The learned potential PET-MAD ranked its faces and endings, and with D3 chose the arrangement, and but for magnetic metals and some other magnets set the film's thinning and inner displacements and each slab's far face, which DFT holds as they are. r²SCAN+rVV10 in our DFT code (PAW, 480 eV, dipole correction) relaxed up to 6 Å on each side of the interface, and the same atoms of each slab alone, for up to three pairs of endings. The values are those of the pair with the highest work of separation less the cost of its two cuts, which is the potential's less what the bare slabs gain in DFT. Band edges are those of the unstrained bulk crystals in HSE06, plus any spin–orbit shift from r²SCAN in VASP, lined up by the atoms' potentials in each slab's middle, and followed to the interface along any field there.", "check_against_measurements": {"summary": "The valence offsets were compared with published measurements on 103 pairs, whatever face was measured, and the conduction offsets on 40, many of them derived from measured gaps. They were 0.91 and 0.93 eV off (root mean square). Half of the valence offsets were within 0.38 eV, but 19 missed by over 1 eV, and the worst by 3.9 eV. Sorted afterwards, those with a face that is said to be made neutral by a partly filled plane, or with a warning of a field, did no better than predicting no change, and those with a gap of over 6 eV were about 1.2 eV off. The work and the dipole are unchecked. About a fifth of the library was added after this comparison: most of its magnets, ordered alloys and semimetals, every crystal of over 24 atoms, and those with Pr, Nd or a noble gas.", "properties": {"valence offset": {"bar": "missed, with a mean error in a change of 0.92 eV, against a bar of 0.35 and 1.76 for predicting no change", "least_change_taken_as_resolved": "0.95 eV"}, "conduction offset": {"bar": "missed, with a mean error in a change of 0.70 eV, against a bar of 0.35 and 1.42 for predicting no change", "least_change_taken_as_resolved": "0.95 eV"}}}, "known_limit": "Our DFT code often warns that a k-mesh, which is shifted off Γ, lacks the crystal's symmetry. For 107 bulk crystals with that warning, the HSE06 gaps were within 0.1 eV of VASP's. Its effect on the slabs is untested.", "warnings": ["Nothing tests how far the two crystals would react in time, or whether this interface could be grown. Other faces, endings or oxygen contents can give very different values."], "caution": "Some of these results are doubtful; see the notes after them.", "substrate": {"formula": "SrCaSi", "space_group": "Pnma", "lattice_lengths_A": [8.066, 4.911, 9.105], "face": "(100)", "cells_in_the_ending": 1, "outer_planes_before_relaxing": "Sr, Ca at 1.0 Å, Si₂ at 1.8 Å, Ca at 2.7 Å", "on_the_relaxed_bare_face": "each element's outermost atom lies at a depth of 0.0 Å for Sr, 0.6 Å for Ca and 1.3 Å for Si", "hse06_gap_eV": 0.84, "r2scan_rvv10_gap_without_spin_orbit_coupling_eV": 0.67, "spin_orbit_coupling_included": true, "bare_ionisation_energy_eV": 2.45, "bare_electron_affinity_eV": 1.61}, "film": {"formula": "TeO3", "space_group": "R-3c", "lattice_lengths_A": [4.883, 4.883, 13.041], "face": "(10-11)", "cells_in_the_ending": 2, "outer_planes_before_relaxing": "O, O₂ at 0.6 Å, Te₂ at 1.0 Å, O₂ at 1.4 Å", "on_the_relaxed_bare_face": "each element's outermost atom lies at a depth of 0.0 Å for O and 1.3 Å for Te", "note": "The lattice lengths are the unstrained crystal's, and the bare levels the strained film's.", "hse06_gap_eV": 3.15, "r2scan_rvv10_gap_without_spin_orbit_coupling_eV": 2.13, "spin_orbit_coupling_included": true, "bare_ionisation_energy_eV": 10.91, "bare_electron_affinity_eV": 7.76}, "fit": "2 cells of TeO₃(10-11) on 1 of SrCaSi(100), with [1-210] along [010], in 44.7 Å² and 108 atoms; the film is strained by +0.6% and −0.4% in the plane and +0.3% along its normal", "values": {"valence_offset_eV": -2.17, "conduction_offset_eV": 0.14, "work_of_separation_J_per_m2": 7.77, "shortest_distance_across_A": 1.7, "interface_dipole_eV": 6.28, "alignment": "between types I and II, as the two conduction edges are nearly level"}, "standard_errors": {}, "definitions": {"valence_offset_eV": "The film's valence edge less the substrate's.", "conduction_offset_eV": "The film's conduction edge less the substrate's.", "work_of_separation_J_per_m2": "The energy to part the interface into two relaxed slabs, with the film still strained.", "shortest_distance_across_A": "The shortest distance between an atom of the substrate and one of the film.", "interface_dipole_eV": "How far joining raises the film's levels against the substrate's, from where a common vacuum level puts them."}, "search": ["the learned potential PET-MAD, with D3's dispersion, relaxed 32 placings, and has a work of separation of 5.88 J/m² for this one", "SrCaSi ends, before relaxing and in one cell of its face, in Sr, Ca at 1.0 Å, Si₂ at 1.8 Å, Ca at 2.7 Å", "TeO₃(10-11) is made neutral by a partly filled outer plane, and ends, before relaxing and in 2 cells of its face, in O, O₂ at 0.6 Å, Te₂ at 1.0 Å, O₂ at 1.4 Å"], "other_endings": [], "bonding": "shortest distance across 1.70 Å (O–Si, the film's atom first); contacts within 1.17 times their covalent radii and 0.7 Å of both atoms' shortest: O–Si 2.2 per nm² at 1.70 Å, O–Ca 17.9 per nm² at 2.12–2.61 Å, O–Sr 17.9 per nm² at 2.31–2.68 Å", "structure": {"cell_A": [[4.911, 0.0, 0.0], [0.0, 9.105, 0.0], [0.0, 0.0, 56.0]], "symbols": "Sr Ca Si Si Ca Sr Sr Ca Si Si Ca Sr Sr Ca Si Si Ca Sr Sr Ca Si Si Ca Sr Sr Ca Si Si Ca Sr Sr Ca Si Si Ca Sr O O O Te Te O O O O O O Te Te O O O O O O Te Te O O O O O O Te Te O O O O O O Te Te O O O O O O Te Te O O O O O O Te Te O O O O O O Te Te O O O O O O Te Te O O O", "substrate_atoms": 36, "positions_from_the_learned_potential_A": [[1.23, 7.4, 7.08], [1.22, 3.65, 7.71], [3.68, 5.57, 8.32], [1.23, 0.95, 8.9], [3.68, 8.55, 9.47], [3.68, 2.92, 10.43], [1.23, 6.2, 10.8], [1.23, 0.66, 11.88], [3.68, 8.14, 12.52], [1.23, 3.59, 12.79], [3.68, 5.23, 13.48], [3.68, 1.63, 14.5], [1.23, 7.47, 14.85], [1.23, 3.88, 15.86], [3.68, 5.52, 16.55], [1.23, 0.97, 16.83], [3.68, 8.43, 17.51], [3.68, 2.92, 18.53], [1.23, 6.19, 18.88], [1.23, 0.67, 19.9], [3.68, 8.14, 20.59], [1.23, 3.59, 20.86], [3.68, 5.23, 21.55], [3.68, 1.63, 22.57], [1.23, 7.47, 22.91], [1.23, 3.88, 23.93], [3.68, 5.52, 24.62], [1.23, 0.97, 24.89], [3.55, 8.21, 25.77], [3.7, 2.35, 26.7], [1.32, 2.75, 29.0], [0.86, 6.48, 27.9], [3.28, 5.33, 26.83], [1.08, 0.22, 27.08], [3.86, 4.74, 29.87], [3.32, 8.94, 29.44], [4.68, 8.98, 48.92], [0.5, 6.33, 48.86], [4.13, 1.01, 48.59], [4.41, 7.25, 47.68], [1.85, 2.62, 47.64], [2.69, 8.13, 47.28], [0.28, 3.61, 47.32], [3.65, 5.69, 46.76], [1.19, 1.1, 46.75], [0.33, 7.8, 46.05], [2.8, 3.22, 46.12], [4.37, 4.3, 45.64], [1.94, 8.79, 45.61], [1.06, 5.27, 45.24], [3.51, 0.71, 45.25], [2.67, 7.32, 44.65], [0.19, 2.79, 44.7], [3.49, 4.86, 44.05], [1.06, 0.36, 44.06], [1.91, 5.88, 43.59], [4.37, 1.35, 43.61], [0.34, 6.89, 43.21], [2.79, 2.36, 43.21], [1.21, 4.42, 42.59], [3.67, 8.98, 42.59], [2.82, 6.49, 42.03], [0.36, 1.94, 42.03], [1.91, 2.96, 41.58], [4.37, 7.52, 41.58], [3.46, 3.99, 41.13], [1.01, 8.54, 41.13], [0.15, 6.05, 40.57], [2.61, 1.5, 40.57], [1.01, 3.56, 40.01], [3.46, 8.11, 40.01], [4.37, 4.59, 39.57], [1.91, 0.04, 39.57], [2.81, 5.61, 39.11], [0.36, 1.06, 39.11], [3.67, 3.12, 38.56], [1.21, 7.68, 38.56], [0.36, 5.19, 38.0], [2.82, 0.64, 38.0], [4.37, 1.66, 37.55], [1.91, 6.22, 37.55], [1.01, 2.69, 37.1], [3.46, 7.24, 37.1], [2.61, 4.75, 36.54], [0.15, 0.2, 36.54], [3.46, 2.31, 35.94], [1.02, 6.77, 35.89], [1.88, 3.3, 35.53], [4.4, 7.85, 35.55], [0.29, 4.26, 34.96], [2.8, 8.89, 35.19], [1.18, 1.85, 34.4], [3.59, 6.51, 34.44], [2.62, 4.0, 33.86], [0.39, 8.45, 33.86], [2.03, 0.34, 33.57], [4.2, 5.01, 33.44], [3.65, 1.56, 33.41], [0.78, 6.11, 32.63], [4.84, 3.56, 31.71], [2.79, 8.34, 32.24], [1.26, 1.11, 31.75], [3.19, 5.56, 31.78], [4.37, 1.74, 31.68], [1.64, 6.67, 31.07], [3.66, 2.52, 29.04], [4.91, 7.28, 29.87], [1.38, 5.13, 29.82]], "relaxed_positions_A": [[1.23, 7.4, 7.08], [1.22, 3.65, 7.71], [3.68, 5.57, 8.32], [1.23, 0.95, 8.9], [3.68, 8.55, 9.47], [3.68, 2.92, 10.43], [1.23, 6.2, 10.8], [1.23, 0.66, 11.88], [3.68, 8.14, 12.52], [1.23, 3.59, 12.79], [3.68, 5.23, 13.48], [3.68, 1.63, 14.5], [1.23, 7.47, 14.85], [1.23, 3.88, 15.86], [3.68, 5.52, 16.55], [1.23, 0.97, 16.83], [3.68, 8.43, 17.51], [3.68, 2.92, 18.53], [1.23, 6.19, 18.88], [1.23, 0.67, 19.9], [3.68, 8.14, 20.59], [1.23, 3.59, 20.86], [3.68, 5.23, 21.55], [3.68, 1.63, 22.57], [1.23, 7.47, 22.91], [1.23, 3.88, 23.93], [3.68, 5.52, 24.62], [1.23, 0.97, 24.89], [3.98, 8.25, 25.88], [3.85, 2.44, 26.83], [1.47, 2.95, 29.66], [2.04, 6.35, 27.8], [4.76, 5.32, 26.56], [1.57, 0.31, 27.23], [4.18, 5.09, 30.3], [4.34, 8.65, 29.45], [4.41, 9.27, 49.63], [0.23, 6.61, 49.57], [3.86, 1.3, 49.3], [4.15, 7.54, 48.39], [1.58, 2.91, 48.35], [2.42, 8.41, 47.99], [0.01, 3.9, 48.03], [3.38, 5.98, 47.47], [0.93, 1.38, 47.46], [0.06, 8.09, 46.76], [2.54, 3.5, 46.83], [4.1, 4.58, 46.35], [1.67, 9.07, 46.32], [0.79, 5.56, 45.95], [3.24, 0.99, 45.96], [2.4, 7.61, 45.36], [-0.08, 3.07, 45.41], [3.23, 5.15, 44.76], [0.79, 0.64, 44.77], [1.64, 6.17, 44.3], [4.1, 1.63, 44.32], [0.07, 7.18, 43.92], [2.53, 2.64, 43.92], [0.95, 4.71, 43.3], [3.4, 9.26, 43.3], [2.55, 6.77, 42.74], [0.09, 2.22, 42.74], [1.64, 3.25, 42.29], [4.1, 7.8, 42.29], [3.2, 4.27, 41.84], [0.74, 8.82, 41.84], [-0.11, 6.34, 41.28], [2.34, 1.78, 41.28], [0.74, 3.84, 40.72], [3.19, 8.4, 40.72], [4.1, 4.87, 40.27], [1.64, 0.32, 40.27], [2.55, 5.89, 39.82], [0.09, 1.34, 39.82], [3.4, 3.41, 39.27], [0.95, 7.96, 39.27], [0.09, 5.47, 38.71], [2.55, 0.92, 38.71], [4.1, 1.95, 38.26], [1.64, 6.5, 38.26], [0.74, 2.97, 37.81], [3.2, 7.52, 37.81], [2.34, 5.04, 37.25], [-0.11, 0.48, 37.25], [3.23, 2.59, 36.68], [0.74, 7.12, 36.69], [1.64, 3.56, 36.24], [4.09, 8.13, 36.23], [0.12, 4.64, 35.78], [2.59, 9.16, 35.65], [0.98, 2.17, 35.2], [3.32, 6.66, 35.23], [2.56, 4.18, 34.59], [0.15, 8.52, 34.65], [1.61, 0.57, 34.08], [4.07, 5.25, 34.23], [3.83, 1.51, 33.52], [0.11, 7.05, 31.2], [4.96, 3.61, 31.84], [2.2, 8.04, 32.98], [0.33, 1.05, 30.99], [2.66, 5.5, 32.2], [3.88, 2.09, 31.78], [1.99, 7.04, 31.38], [3.91, 3.18, 29.02], [4.35, 6.54, 27.68], [1.78, 5.42, 29.69]], "largest_force_eV_per_A": 0.066}, "notes_on_the_results": {"warnings": ["The slab of TeO₃ carries a field, by which its levels are put 0.28 eV higher at the interface than in its middle. The values are less sure for that.", "Alone, the slab of TeO₃ has states deep in its gap, as a face that isn't fully reconstructed does. Its bare levels, the dipole and the work may therefore be far from a real surface's, and so may the line-up where the crystals hardly bond.", "The joined cell has next to no gap in r²SCAN, so the offsets depend on how the states there are filled.", "The joined cell has rearranged, moving an atom of Sr in SrCaSi by 4.2 Å and an atom of O in TeO₃ by 4.3 Å, and another search could end elsewhere.", "The crystals have begun to react or mix, and the values include that. These atoms have lost at least half of their shortest bonds to their own crystal, and are bonded to the other: 1 Ca of SrCaSi (from Si to O), 3 O of TeO₃ (from Te to Ca), 2 O of TeO₃ (from Te to Sr) and 1 O of TeO₃ (from Te to Si).", "Alone, the slab of TeO₃ has rearranged, moving an atom of O by 1.8 Å. Its bare levels are that slab's, and the work is measured against it."]}, "run_times": ["structure search with the learned potential PET-MAD and D3 (108 atoms): 463 s on 16 vCPUs (AMD EPYC).", "r²SCAN+rVV10 potentials and edges of a bulk crystal in our DFT code, 2 runs (8 to 12 atoms): 6 to 7 s each on 16 vCPUs (AMD EPYC, Intel Xeon).", "HSE06 band edges of a bulk crystal in our DFT code, 2 runs (8 to 12 atoms): 9 to 11 s each on 16 vCPUs (AMD EPYC).", "r²SCAN+rVV10 relaxation of a slab in our DFT code, 4 runs (36 to 108 atoms): 53 to 852 s each on 16 vCPUs (Intel Xeon).", "r²SCAN+rVV10 single point of a slab in our DFT code, 3 runs (36 to 108 atoms): 24 to 271 s each on 16 vCPUs (AMD EPYC, Intel Xeon)."]}